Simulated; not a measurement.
{"series": "the Hf 4f line of Hf that is bonded to five O and one S at an interface, from that of the amorphous HfO₂ there, by the stack", "what_changes": "the stack, and the atom's own place and strain", "about": "These values are gathered from the members' own records, and the series may have further members that aren't given here. A pair of members is compared in the methods that have both. The methods disagree on it if two put it in opposite orders, each by more than any stated margin, and it's otherwise too close to tell if one is within that margin. Signs are counted likewise. A percentage is null where the mean size is within the margin. Agreement between methods doesn't show that they're right.", "quantities": [{"quantity": "its shift, in eV", "methods_and_checks": [{"for": ["Hf70 in a stack of amorphous HfO₂ on monolayer MoS₂, 1.4 Å into the amorphous HfO₂ from interface 1"], "about": "XPS binding energies by ΔSCF in VASP 6.6.1, with plane waves to 420 eV and PAW potentials, in the screened hybrid HSE06, the meta-GGA r²SCAN and the GGA PBEsol, each self-consistent. A binding energy is the total energy with one core electron taken from one atom, less the ground state's, with the atoms held. The valence electrons relax about the hole. The hole is spherical and has no spin, and the other core electrons are frozen, so there are no multiplets, spin–orbit splittings, satellites or widths. The structures were relaxed beforehand in our DFT code's HSE06 with D3(BJ). The runs have the one k-point (¼, ¼, ¼). The electron leaves the cell, and the hole's periodic images are removed by this study's own solution of Komsa and Pasquarello's model, with the layers' calculated optical permittivities. That leaves a lone hole at its nearest interface, with the thick layer on each side going on for ever, and with any layer of under 8.5 Å between them as it is. No layer has free carriers. That model has 0.9 Å of vacuum on each side of the monolayer, which best fitted the calculated potential about holes in such stacks. Each binding energy is calculated as a difference from the same line in a gas. A shift uses no measured value. The valence edge of monolayer MoS₂ is the lone sheet's, at the layer's middle in the clean stack, in each functional's own bands, and a crystal's includes spin–orbit coupling. Its distance from this cell's last filled level is our DFT code's, with r²SCAN's for PBEsol. A measurement from the Fermi level is higher by that level's height over the edge. Against measurements, this study's HSE06 values (r²SCAN's at metals) were off on average by 0.32 eV (28.4%) in 55 shifts of atoms at interfaces or defects (with the right sign in 50 of the 51 of 0.3 eV or more), 0.33 eV (12.1%) in 16 shifts between layers (with the right sign in 16 of the 16 of 0.3 eV or more) and 0.42 eV (42% of a typical shift of 1 eV) in 38 lines counted from another element's or from a metal's Fermi level. Our marks are 25% with nine right signs in ten for each of the first two groups, and 0.5 eV for the third. By those, the first misses. Without GeO₂'s values, whose miss led us to change Ge's PAW file, the first group was 0.29 eV (26.6%) off, and the first misses. 49 more measured values have no calculated one. A measured peak's assignment to a bonding is itself often inferred, and some were measured on another shell, as Ga's and Ge's 3d. As a test of the frozen core, HSE06's shifts between gas molecules were set against all-electron ΔSCF in PySCF: Hf 4f was, on average over 3 shifts, 0.29 eV (21%) too large. Each value is one atom's, in one small model, and atoms of one bonding differ by a few tenths of an eV in a glass. The core is frozen but for the hole."}, {"for": ["Hf70 in a stack of amorphous HfO₂ on monolayer WS₂, 1.4 Å into the amorphous HfO₂ from interface 1"], "about": "XPS binding energies by ΔSCF in VASP 6.6.1, with plane waves to 420 eV and PAW potentials, in the screened hybrid HSE06, the meta-GGA r²SCAN and the GGA PBEsol, each self-consistent. A binding energy is the total energy with one core electron taken from one atom, less the ground state's, with the atoms held. The valence electrons relax about the hole. The hole is spherical and has no spin, and the other core electrons are frozen, so there are no multiplets, spin–orbit splittings, satellites or widths. The structures were relaxed beforehand in our DFT code's HSE06 with D3(BJ). The runs have the one k-point (¼, ¼, ¼). The electron leaves the cell, and the hole's periodic images are removed by this study's own solution of Komsa and Pasquarello's model, with the layers' calculated optical permittivities. That leaves a lone hole at its nearest interface, with the thick layer on each side going on for ever, and with any layer of under 8.5 Å between them as it is. No layer has free carriers. That model has 0.9 Å of vacuum on each side of the monolayer, which best fitted the calculated potential about holes in such stacks. Each binding energy is calculated as a difference from the same line in a gas. A shift uses no measured value. The valence edge of monolayer WS₂ is the lone sheet's, at the layer's middle in the clean stack, in each functional's own bands, and a crystal's includes spin–orbit coupling. Its distance from this cell's last filled level is our DFT code's, with r²SCAN's for PBEsol. A measurement from the Fermi level is higher by that level's height over the edge. Against measurements, this study's HSE06 values (r²SCAN's at metals) were off on average by 0.32 eV (28.4%) in 55 shifts of atoms at interfaces or defects (with the right sign in 50 of the 51 of 0.3 eV or more), 0.33 eV (12.1%) in 16 shifts between layers (with the right sign in 16 of the 16 of 0.3 eV or more) and 0.42 eV (42% of a typical shift of 1 eV) in 38 lines counted from another element's or from a metal's Fermi level. Our marks are 25% with nine right signs in ten for each of the first two groups, and 0.5 eV for the third. By those, the first misses. Without GeO₂'s values, whose miss led us to change Ge's PAW file, the first group was 0.29 eV (26.6%) off, and the first misses. 49 more measured values have no calculated one. A measured peak's assignment to a bonding is itself often inferred, and some were measured on another shell, as Ga's and Ge's 3d. As a test of the frozen core, HSE06's shifts between gas molecules were set against all-electron ΔSCF in PySCF: Hf 4f was, on average over 3 shifts, 0.29 eV (21%) too large. Each value is one atom's, in one small model, and atoms of one bonding differ by a few tenths of an eV in a glass. The core is frozen but for the hole."}], "members": [{"member": "Hf70 in a stack of amorphous HfO₂ on monolayer MoS₂, 1.4 Å into the amorphous HfO₂ from interface 1", "HSE06": -0.16, "r²SCAN": -0.17, "PBEsol": -0.17}, {"member": "Hf70 in a stack of amorphous HfO₂ on monolayer WS₂, 1.4 Å into the amorphous HfO₂ from interface 1", "HSE06": -0.14, "r²SCAN": -0.15, "PBEsol": -0.15}], "agreement": {"margin": 0.1, "all methods": {"on_each_member's_sign": {"agree": 2, "disagree": 0}, "on_each_pair's_order": {"agree": 0, "disagree": 0, "too_close_to_tell": 1}}, "r²SCAN against HSE06": {"on_each_member's_sign": {"agree": 2, "disagree": 0}, "on_each_pair's_order": {"agree": 0, "disagree": 0, "too_close_to_tell": 1}, "mean_difference": -0.01, "mean_absolute_difference_as_percent_of_the_mean_size": 6.7, "mean_absolute_difference_in_changes_between_members_as_percent_of_their_mean_size": null}, "PBEsol against HSE06": {"on_each_member's_sign": {"agree": 2, "disagree": 0}, "on_each_pair's_order": {"agree": 0, "disagree": 0, "too_close_to_tell": 1}, "mean_difference": -0.01, "mean_absolute_difference_as_percent_of_the_mean_size": 6.7, "mean_absolute_difference_in_changes_between_members_as_percent_of_their_mean_size": null}}}]}